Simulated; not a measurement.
{"film": "amorphous In–Zn oxide (In:Zn = 1:1)", "defect": "one added Cl", "series": "Added Cl atoms in amorphous In–Zn oxide (In:Zn = 1:1), from site to site", "method": "Plane-wave PAW DFT in our DFT code, at the one k-point (¼, ¼, ¼) and at the film's own fixed lattice. r²SCAN found the structures, with the middle of a smooth cutoff at 330 eV in the searches and then at 540 eV. HSE06, DD-PBE0 and HISS are single points at those structures, at 510 eV. DD-PBE0 has 1/ε∞ = 0.248 of exact exchange, by the film's calculated ε∞, and HISS is a double range-separated hybrid. An even number of electrons was relaxed without spin, and then tested for a lower magnetic state in r²SCAN, but not in the hybrids. \"HSE06, relaxed\" is no single point, but has each structure converged again in HSE06. At each charge DFT relaxed starting structures about the site. Where a first round of those gave a form of the wanted sort, with an even number of electrons, a learned potential proposed more. The lowest form of that sort was taken, which needn't be the lowest in the cell. Where hops were searched, it then settled, step by step, into any lower minimum that it reaches with its charge kept, either over less than 0.2 eV or, if that minimum is no hop away, by a way no higher than its lowest hop. The film wasn't annealed about it. Only the ion Cl⁻ was searched, between the film's atoms or in the place of an O that it pushes out. The first starts lay within about 3.5 Å of the chosen O, and were followed wherever they relaxed to. A hop moves the defect by over 1.5 Å, or changes which anions are bonded to each other. It keeps its charge all the way, and in r²SCAN has a barrier back of at least 0.15 eV. Ways on which the charge leaves for a band weren't aimed at, and don't count. A move of under 2.5 Å counts only if the ion both loses a metal and gains one. Changing places with an O was hardly searched. A hop may only cross the void that it's in, and leaving that can take several times as much, so the lowest doesn't show how mobile it is. A hop's barrier is r²SCAN's highest saddle over the start, with no zero-point energy or correction for images. Where it has several, those within 0.1 eV of that one were tested too, and some lower ones, as where its prefactor is large. Its rate adds the waiting time over any of them that lengthens the wait by a quarter or more in some method. An untested one may still be the slowest. A rate is along that one way, and counts no time in any minimum but the start. A hop's end may fall further. A single hop may be undone, so these aren't the activation energies of diffusion. Climbing-image nudged elastic bands (NEBs) ran towards the likeliest neighbouring minima. A saddle was sought at each hump, and any that converged was relaxed down both sides, until saddles, or NEBs with no hump, joined the two ends, or a few rounds had run. The lowest hops found are given, with each sort of end in turn. Rates are from harmonic transition-state theory with quantum modes and no thermal expansion, times Skodje and Truhlar's tunnelling factor for a parabolic barrier. A prefactor is one saddle's rate divided by exp(−barrier/kT), so it includes the zero-point energy, which the barrier leaves out. Every method's rate has r²SCAN's prefactor, in which any other mode within 15 cm⁻¹ of zero counts as 15. The modes are the whole cell's, at the lower cutoff. Structures and charges are r²SCAN's. A way that was still unjoined after a few rounds of NEBs was dropped, unless those put it under every joined hop, in which case more were run. In, Ga and Zn count as bonded to O, F or N within 2.65, 2.35 and 2.5 Å, and to Cl within 0.35 more. Two anions are bonded within 2.1 Å, or 2.3 with Cl. A metal's count of O leaves out an added O₂. Its bond to O is broken or made if it passes that length by 0.15 Å on both sides.", "film's_making": "The film is modelled by 7 cubic, periodic and stoichiometric cells of 162 atoms, with no surface and no hydrogen of their own. A learned potential cooled each from a melt, at 10 K/ps from 1,900 to 700 K, at no pressure. 5 more of this film's cells were dropped for beginning to crystallise. r²SCAN relaxed the cells to zero pressure, though a cube keeps a shear stress of about 1 GPa, and aged them: it put a vacancy (neutral, and +2) or a proton at each O, or a hydride beside each metal atom, relaxed, undid that and relaxed again, and kept any form that was over 0.04 eV lower with no O–O or metal–metal bond. A wider search can still find lower ones. A sputtered or ALD film isn't made so, and its structure may differ.", "known_errors": "At 14 sites of seven such defects in two compositions, r²SCAN's search was repeated with about twice the starts and paths. Two, of F and Cl in an O's place, found lower starts and hadn't ended. Of the others' 14 lowest barriers, eight stayed within 0.05 eV, and six fell, by 3 to 23%, so a lower hop is often missed. Converged again in cells four times as large, in r²SCAN at the lower cutoff, 13 barriers moved by 0.06 eV (root mean square; 4% of their mean), and one of them by about 20%. Another, which moves 26 atoms, didn't converge there. At the same structures, 94 r²SCAN barriers, none of them O₂'s, differed in VASP by 0.05 eV (root mean square; 4% of their mean), and the oxide ion's by 9%. Against the RPA at the same structures, 131 barriers of F, Cl, N₂ and the oxide ion differed by 8% in r²SCAN, 4% in HSE06, 5% in DD-PBE0 and 14% in HISS (root mean squares, over their mean of 1.3 eV). These defects' prefactors weren't tested, and nor was the harmonic approximation.", "lab_check": "We know of no measured barrier or rate that is surely this defect's, so these values are unchecked.", "cell": {"atoms": "In36 Zn36 O90", "side_Å": 12.76, "film's_density_g/cm³": 6.32}, "site": "cell 4, site 126, an O that was chosen at random, apart from its cell's others", "charges": [{"charge": "−1", "start": {"it_is": "a chloride ion", "its_anions": [{"atom": "Cl", "its_metals_(and_how_many_O_each_has)": "In at 2.43 Å (5 O), Zn at 2.61 Å (4 O), In at 2.70 Å (5 O)", "Bader_charge_e": -0.68}]}, "search": "45 relaxations at neighbouring places, 66 NEBs and 47 saddles, some of which may be the same", "hops": [{"hop": "Cl moves to another place", "its_move_Å": 2.9, "its_metals": {"kept": "In", "lost": "InZn", "gained": "InZn2"}, "saddles_on_the_way": 4, "at_the_highest": "a rearrangement on the way", "film's_change": {"furthest_move": "Cl by 2.90 Å", "move_over_0.5_Å": "1 Cl, 16 O, 5 In and 3 Zn", "bonds_broken": "11 In–O and 4 Zn–O", "bonds_made": "10 In–O and 3 Zn–O"}, "saddle": {"its_unstable_mode_moves_most": "O", "its_anions": [{"atom": "Cl", "its_metals_(and_how_many_O_each_has)": "In at 2.49 Å (5 O), Zn at 2.59 Å (4 O), Zn at 2.61 Å (4 O), Zn at 2.66 Å (4 O), Zn at 2.75 Å (4 O)", "Bader_charge_e": -0.69}], "moving_O's_metals": "In at 2.02 Å (6 O), In at 2.05 Å (6 O), In at 2.10 Å (6 O)", "atoms_within_3.5_Å_of_the_moving_O_xyz": "O 0.00 0.00 0.00; In -1.47 -0.67 -1.22; In 2.00 0.31 0.31; In -0.86 0.83 1.73; O 1.20 0.49 2.37; O -2.61 0.87 0.48; O -0.11 -2.21 -1.96; O -1.14 -1.12 2.51; O 1.87 2.28 -0.56; O -0.86 0.53 -2.84; O 2.41 -0.54 -1.73; O -0.47 2.84 1.42; O 2.44 -1.56 1.38; In 0.86 -1.65 2.73; Zn 0.99 0.25 -3.15; O -2.16 -2.60 0.02; In -0.15 3.42 -0.50", "imaginary_wavenumber_cm⁻¹": 51}, "end": {"it_is": "a chloride ion", "its_anions": [{"atom": "Cl", "its_metals_(and_how_many_O_each_has)": "Zn at 2.38 Å (3 O), In at 2.61 Å (5 O), Zn at 2.68 Å (4 O), In at 2.85 Å (5 O)", "Bader_charge_e": -0.67}]}, "end_over_the_start_eV": {"r²SCAN": -0.28, "HSE06": -0.47, "DD-PBE0": -0.47, "HISS": -0.66, "HSE06, relaxed": -0.47}, "barrier_eV": {"r²SCAN": 0.87, "HSE06": 0.72, "DD-PBE0": 0.72, "HSE06, relaxed": 0.73}, "barrier's_range_across_methods": {"eV": 0.28, "percent_of_their_mean": 38}, "zero-point_change_eV": 0.03, "other_saddles_that_slow_it": [{"over_r²SCAN's_highest_eV": {"r²SCAN": -0.01, "HSE06": 0.03, "DD-PBE0": 0.03, "HISS": 0.08}, "imaginary_wavenumber_cm⁻¹": 62, "zero-point_change_eV": 0.02, "prefactor_THz": {"100 °C": 8.5, "250 °C": 11.0, "400 °C": 12.0}}, {"over_r²SCAN's_highest_eV": {"r²SCAN": -0.16, "HSE06": -0.08, "DD-PBE0": -0.08, "HISS": 0.0}, "imaginary_wavenumber_cm⁻¹": 89, "zero-point_change_eV": 0.0, "prefactor_THz": {"100 °C": 34.0, "250 °C": 38.0, "400 °C": 40.0}}], "rates": {"100 °C": {"prefactor_THz": 25.0, "log10_of_the_rate_per_second": {"r²SCAN": 1.1, "HSE06": 2.8, "DD-PBE0": 2.7, "HISS": 3.8, "HSE06, relaxed": 2.6}, "range_in_decades": 2.7}, "250 °C": {"prefactor_THz": 33.0, "log10_of_the_rate_per_second": {"r²SCAN": 4.5, "HSE06": 5.8, "DD-PBE0": 5.7, "HISS": 6.5, "HSE06, relaxed": 5.6}, "range_in_decades": 1.9}, "400 °C": {"prefactor_THz": 37.0, "log10_of_the_rate_per_second": {"r²SCAN": 6.4, "HSE06": 7.4, "DD-PBE0": 7.3, "HISS": 7.9, "HSE06, relaxed": 7.3}, "range_in_decades": 1.5}}, "notes": ["Its rates count the other saddles given too, while the barrier and the prefactor beside them are those of r²SCAN's highest alone. A height over it is from single points at both saddles, as the search left them, with spin tested only at a narrow gap. Relaxed HSE06 takes HSE06's.", "Much of the cell rearranges on the way, so its barrier and prefactor may depend strongly on the cell's size."]}, {"hop": "Cl moves to another place", "its_move_Å": 3.27, "its_metals": {"kept": "none", "lost": "In2Zn", "gained": "In2Zn2"}, "saddles_on_the_way": 2, "film's_change": {"furthest_move": "Cl by 3.27 Å", "move_over_0.5_Å": "1 Cl, 12 O, 5 Zn and 4 In", "bonds_broken": "9 In–O and 6 Zn–O", "bonds_made": "10 In–O and 7 Zn–O"}, "saddle": {"its_unstable_mode_moves_most": "Cl", "its_anions": [{"atom": "Cl", "its_metals_(and_how_many_O_each_has)": "Zn at 2.27 Å (4 O), Zn at 2.53 Å (4 O), Zn at 2.58 Å (4 O), In at 2.70 Å (5 O)", "Bader_charge_e": -0.67}], "atoms_within_3.5_Å_of_the_moving_Cl_xyz": "Cl 0.00 0.00 0.00; Zn 1.79 -1.32 -0.45; Zn -2.49 0.34 -0.33; Zn -0.89 -2.37 0.53; O 1.17 2.33 -0.36; In 1.67 1.48 1.52; O -2.32 -1.14 0.87; O 0.12 -2.56 -1.09; O -1.93 2.18 0.05; O 2.93 -0.14 0.71; O 1.08 0.32 3.19; O -2.69 -0.38 -2.17", "imaginary_wavenumber_cm⁻¹": 50}, "end": {"it_is": "a chloride ion", "its_anions": [{"atom": "Cl", "its_metals_(and_how_many_O_each_has)": "Zn at 2.51 Å (4 O), Zn at 2.55 Å (4 O), In at 2.57 Å (4 O), In at 2.91 Å (5 O)", "Bader_charge_e": -0.66}]}, "end_over_the_start_eV": {"r²SCAN": 1.43, "HSE06": 1.27, "DD-PBE0": 1.28, "HISS": 1.19, "HSE06, relaxed": 1.28}, "barrier_eV": {"r²SCAN": 1.96, "HSE06": 1.8, "DD-PBE0": 1.82, "HISS": 1.78, "HSE06, relaxed": 1.81}, "barrier's_range_across_methods": {"eV": 0.18, "percent_of_their_mean": 10}, "zero-point_change_eV": 0.04, "rates": {"100 °C": {"prefactor_THz": 11.0, "log10_of_the_rate_per_second": {"r²SCAN": -13.4, "HSE06": -11.3, "DD-PBE0": -11.5, "HISS": -10.9, "HSE06, relaxed": -11.4}, "range_in_decades": 2.5}, "250 °C": {"prefactor_THz": 15.0, "log10_of_the_rate_per_second": {"r²SCAN": -5.7, "HSE06": -4.2, "DD-PBE0": -4.3, "HISS": -3.9, "HSE06, relaxed": -4.2}, "range_in_decades": 1.8}, "400 °C": {"prefactor_THz": 17.0, "log10_of_the_rate_per_second": {"r²SCAN": -1.4, "HSE06": -0.3, "DD-PBE0": -0.4, "HISS": -0.1, "HSE06, relaxed": -0.3}, "range_in_decades": 1.4}}, "notes": ["Much of the cell rearranges on the way, so its barrier and prefactor may depend strongly on the cell's size."]}], "barriers_of_the_other_hops_that_were_found,_in_r²SCAN_at_the_lower_cutoff_eV": [2.01, 2.45], "notes": ["While its hops were searched, it settled 0.40 eV under the first search's lowest form, in r²SCAN, and they start from there.", "r²SCAN's search also met a minimum 0.28 eV under the start, with the defect 2.9 Å away and 25 of the atoms moved by over 0.5 Å. That may be a gain of the film's own."]}], "note_on_the_runs": "A run of rough relaxations has up to four, with the time of all and the steps of the longest.", "run_times": ["rough r²SCAN relaxations of a search, in our DFT code, 13 runs (163 atoms): 154 to 1,012 s each on 4 vCPUs (AMD EPYC, AMD EPYC 9755, Intel Xeon).", "rough r²SCAN bands, with their saddles and descents, in our DFT code, 66 runs (163 atoms): 142 to 4,185 s each on 4 vCPUs (AMD EPYC, AMD EPYC 9755, Intel Xeon).", "r²SCAN saddle search and single point, in our DFT code, 2 runs (163 atoms): 306 to 310 s each on 8 vCPUs (AMD EPYC).", "single points in HSE06, DD-PBE0, HISS, with the search for lower states, in our DFT code, 4 runs (163 atoms): 39 to 61 s each on one H100.", "HSE06 saddle search and single point, in our DFT code, 2 runs (163 atoms): 28 to 29 s each on one H100.", "r²SCAN relaxation and single point, in our DFT code, 2 runs (163 atoms): 261 to 353 s each on 8 vCPUs (AMD EPYC, AMD EPYC 9755).", "HSE06 relaxation and single point, in our DFT code, 2 runs (163 atoms): 22 to 26 s each on one H100.", "the whole cell's rough r²SCAN force constants, by finite differences, in our DFT code, 6 runs (163 atoms): 185 to 243 s each on one H100.", "single points in r²SCAN, HSE06, DD-PBE0, HISS, with the search for lower states, in our DFT code, 4 runs (163 atoms): 39 s each on one H100."]}